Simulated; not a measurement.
{"formula": "Ag4MnGe2S7", "space_group": "Cc", "property": "magnetic ground state among collinear orders", "method": {"name": "r²SCAN", "program": "dft", "known_error": "On insulators without a U in our tests, it told rightly whether a magnet has a net moment or is an antiferromagnet in 124 of 135, missed measured ordered moments by 0.4 μB on average, and gave an order to 9 of 22 that really have none. Its competing phases and elements may have used any of our builds. Put on one zero, their energies agreed within 0.13 meV per atom in nine of ten, but about one magnetic run in fifty ended in another state."}, "notes": ["The moments are spins alone, and a site's is that within a sphere whose radius is about 0.4 of its atom's shortest bond."], "caution": "Some of these results are doubtful; see the notes after them.", "structure": {"cell": {"a": 17.499, "b": 6.776, "c": 10.463, "beta": 93.29}, "sites": [["Ag", "4a", 0, 0.1222, 0], ["Ag", "4a", 0.0596, 0.3164, 0.3444], ["Ag", "4a", 0.2143, 0.3017, 0.0687], ["Ag", "4a", 0.2771, 0.1676, 0.4489], ["Mn", "4a", 0.4307, 0.1805, 0.1574], ["Ge", "4a", 0.1408, 0.1731, 0.7396], ["Ge", "4a", 0.3533, 0.3265, 0.7943], ["S", "4a", 0.0495, 0.2073, 0.582], ["S", "4a", 0.1042, 0.3332, 0.9072], ["S", "4a", 0.1745, 0.135, 0.2705], ["S", "4a", 0.245, 0.3348, 0.6575], ["S", "4a", 0.3353, 0.1785, 0.9788], ["S", "4a", 0.3846, 0.3615, 0.3368], ["S", "4a", 0.4443, 0.1753, 0.6916]], "relaxed_in": "r²SCAN", "starting_structure": "a guess, made by putting other elements into another crystal's structure, and relaxing or resizing it with learned potentials"}, "values": {"magnetic_order": "antiferromagnetic", "kind_of_order_is_decided_in_this_method": true, "net_moment_μB_per_formula_unit": 0.0, "site_moments_μB": {"Mn": [4.18, -4.18]}, "list_of_orders": [{"order": "the ground state's order (spins opposed in none of the Mn–Mn pairs at 5.77 Å, all at 6.78 Å and half at 9.38 Å)", "energy_meV_per_magnetic_atom": -4.4}, {"order": "spins opposed in all of the Mn–Mn pairs at 5.77 Å, none at 6.78 Å and all at 9.38 Å", "energy_meV_per_magnetic_atom": -3.9}, {"order": "spins opposed in all of the Mn–Mn pairs at 5.77 Å, none at 6.78 Å and none at 9.38 Å", "energy_meV_per_magnetic_atom": -3.3}, {"order": "spins opposed in all of the Mn–Mn pairs at 5.77 Å, all at 6.78 Å and half at 9.38 Å", "energy_meV_per_magnetic_atom": -3.0}, {"order": "parallel spins", "energy_meV_per_magnetic_atom": 0}]}, "ground_state": {"method": "r²SCAN", "program": "dft", "energy_above_hull_meV_per_atom": 1}, "notes_on_the_results": {"notes": ["By their coarse meshes of k-points, the list's energies can be several meV off.", "Spins are parallel out to 5.77 Å, and opposed in all of the Mn–Mn pairs at 6.78 Å and in all at 6.79 Å. The spins form (110) layers 2.3 to 4.0 Å apart, two up and two down.", "This is the lowest state found from eight collinear starts. The list's distances and energies, per Mn, are from rougher runs with fewer k-points, on the structure relaxed from parallel spins. With the full k-points, and relaxed only where that promised a gain, this state lies 4.4 meV per Mn below parallel spins. Relaxing this order promised next to no gain, so its structure is the one to which the parallel start relaxed. The list leaves out further states, from −2.4 up.", "Without a U, the gap in r²SCAN of a compound with moments on an open d shell can be several times too narrow."]}}